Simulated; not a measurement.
{"material": "P6/mmm NbAu₂(10-11) on Ia-3 In₂O₃(110)", "family": "metals on semiconductors and insulators", "design": {"substrate": "In2O3", "film": "NbAu2", "fit": 1}, "method": "One abrupt interface between two stoichiometric slabs in vacuum, at 0 K, with the film strained to the substrate. Indices are on the axes of each space group's standard setting. Each crystal was relaxed beforehand in r²SCAN+rVV10 in VASP. The learned potential PET-MAD ranked its faces and endings, and with D3 chose the arrangement, and but for magnetic metals and some other magnets set the film's thinning and inner displacements and each slab's far face, which DFT holds as they are. r²SCAN+rVV10 in our DFT code (PAW, 480 eV, dipole correction) relaxed up to 6 Å on each side of the interface, and the same atoms of each slab alone, for up to three pairs of endings. The values are those of the pair with the highest work of separation less the cost of its two cuts, which is the potential's less what the bare slabs gain in DFT. Band edges are those of the unstrained bulk crystals in HSE06, plus any spin–orbit shift from r²SCAN in VASP, lined up by the atoms' potentials in each slab's middle, and followed to the interface along any field there.", "check_against_measurements": {"summary": "The barriers were compared with published measurements on 249 pairs, whatever face was measured and with a pair's two barriers related by its measured gap, and were 0.45 eV off for electrons and 0.53 for holes (root mean square), with the largest misses on wide gaps. Their differences between two substrates under one metal beat predicting none, though for electrons only narrowly without the gaps of over 5 eV, but those between two metals on one substrate didn't: they were 0.44 eV off against 0.38, though 70% of those measured at 0.2 eV or more had the right sign. The works were compared with those of 62 pairs, mostly from liquid drops on ceramics or glass and then raised by 28% (the median by which the solid metals' calculated surface energies exceed their liquids' measured surface tensions), and were 0.76 J/m² too high on average, most of all on nitrides, SiC and diamond, and their differences were worse than predicting none (1.04 against 0.54 J/m²). The dipole is unchecked. Where two metals' barriers were calculated to differ by 0.65 eV or more, the measured difference was typically a third of that, so a ranking of metals is the calculation's, and may not hold in real contacts. The 25 electron barriers that were calculated at 0.6 eV or less, with 1.5 eV or more for holes, were 0.5 eV too low on average. About a fifth of the library was added after this comparison: most of its magnets, ordered alloys and semimetals, every crystal of over 24 atoms, and those with Pr, Nd or a noble gas. Eleven electron barriers with those metals, seven of them Cr's, were then 0.77 eV off, or 0.43 without Cr on BN, which was 2.2 eV too low. Three more were stopped unfinished.", "properties": {"electron barrier": {"bar": "missed, with an error in a change of substrate of 0.63 eV, against a bar of 0.40 and 1.31 for predicting no change", "least_change_taken_as_resolved": "0.65 eV"}, "hole barrier": {"bar": "missed, with an error in a change of substrate of 0.80 eV, against a bar of 0.40 and 1.71 for predicting no change", "least_change_taken_as_resolved": "0.8 eV"}}, "failed": {"a barrier's change between two metals on one substrate": "an error of 0.44 eV, against a bar of 0.40 and 0.38 for predicting no change", "work of separation": "an error in a change of 1.04 J/m², against a bar of 0.45 and 0.54 for predicting no change"}}, "known_limit": "Against measurements of liquid metals on crystals with a gap, this method's works of separation did worse than predicting no change. They are those of ideal, clean faces, and can be many times the measured ones, above all on diamond, SiC and nitrides.", "warnings": ["Only those faces of In₂O₃ that have small cells were tried, so it may have one of lower energy.", "Nothing tests how far the two crystals would react in time, or whether this interface could be grown. Other faces, endings or oxygen contents can give very different values."], "caution": "Some of these results are doubtful; see the notes after them.", "substrate": {"formula": "In2O3", "space_group": "Ia-3", "lattice_lengths_A": [10.15, 10.15, 10.15], "face": "(110)", "cells_in_the_ending": 1, "outer_planes_before_relaxing": "In₃O₃, InO₃ at 0.4 Å, InO₃ at 1.8 Å, In₃O₂ at 2.1 Å", "on_the_relaxed_bare_face": "each element's outermost atom lies at a depth of 0.0 Å for O and 0.2 Å for In", "hse06_gap_eV": 2.6, "r2scan_rvv10_gap_without_spin_orbit_coupling_eV": 1.61, "spin_orbit_coupling_included": true, "bare_ionisation_energy_eV": 7.11, "bare_electron_affinity_eV": 4.51}, "film": {"formula": "NbAu2", "space_group": "P6/mmm", "lattice_lengths_A": [4.65, 4.65, 2.733], "face": "(10-11)", "cells_in_the_ending": 1, "outer_planes_before_relaxing": "Au, Nb at 0.4 Å, Au at 0.8 Å, Au at 2.3 Å", "on_the_relaxed_bare_face": "each element's outermost atom lies at a depth of 0.0 Å for Au and 0.5 Å for Nb", "note": "The lattice lengths are the unstrained crystal's, and the bare levels the strained film's.", "bare_work_function_eV": 4.64}, "fit": "3 cells of NbAu₂(10-11) on 1 of In₂O₃(110), with [01-1-1] along [1-1-1], in 72.9 Å² and 174 atoms; the film is strained by +4.3% and +2.9% in the plane and −3.2% along its normal", "values": {"electron_barrier_eV": -0.32, "hole_barrier_eV": 2.92, "work_of_separation_J_per_m2": 2.24, "shortest_distance_across_A": 1.8, "interface_dipole_eV": 0.46}, "standard_errors": {"work_of_separation_J_per_m2": 0.01, "electron_barrier_eV": 0.33, "hole_barrier_eV": 0.33, "interface_dipole_eV": 0.34, "shortest_distance_across_A": 0.02}, "definitions": {"electron_barrier_eV": "The substrate's conduction edge less the Fermi level.", "hole_barrier_eV": "The Fermi level less the substrate's valence edge.", "work_of_separation_J_per_m2": "The energy to part the interface into two relaxed slabs, with the film still strained.", "shortest_distance_across_A": "The shortest distance between an atom of the substrate and one of the film.", "interface_dipole_eV": "How far joining raises the film's levels against the substrate's, from where a common vacuum level puts them.", "standard_errors": "Rough allowances for tied endings, a field in a slab, charge in r²SCAN's bands or a semimetal's gap on the k-mesh. They aren't statistical, and leave out the method's own error."}, "search": ["the learned potential PET-MAD, with D3's dispersion, relaxed 32 placings of 2 pairs of endings, and has a work of separation of 2.43 J/m² for this one", "In₂O₃ ends, before relaxing and in one cell of its face, in In₃O₃, InO₃ at 0.4 Å, InO₃ at 1.8 Å, In₃O₂ at 2.1 Å", "NbAu₂ ends, before relaxing and in one cell of its face, in Au, Nb at 0.4 Å, Au at 0.8 Å, Au at 2.3 Å"], "other_endings": ["in the same DFT with In₂O₃ ending in InO₃, In₃O₂ at 0.4 Å, O at 0.6 Å, In₃O₃ at 2.0 Å, which ranks 0.02 J/m² behind: electron barrier −0.14 eV, hole barrier 2.74 eV, dipole +0.24 eV and work of separation 2.22 J/m², with a bare ionisation energy of 7.15 eV for In₂O₃ and Nb–O nearest across (its joined cell's furthest atom, of O, moved 1.26 Å; less sure, for charge in r²SCAN's own bands, a negative barrier and a rearranged joined cell)", "another pair of endings ties with the first, in this ranking or in the potential's alone, so its values could have come first"], "bonding": "shortest distance across 1.80 Å (Nb–O, the film's atom first); contacts within 1.17 times their covalent radii and 0.7 Å of both atoms' shortest: Nb–O 6.9 per nm² at 1.80–2.24 Å, Au–In 6.9 per nm² at 2.60–2.97 Å", "structure": {"cell_A": [[8.79, 0.0, 0.0], [-2.93, 8.288, 0.0], [0.0, 0.0, 48.0]], "symbols": "O O In O In In O In O O In O O O In In O O O In O O In O In In O In O O In O O O In In O O O In O O In O In In O In O O In O O O In In O O O In O O In O In In O In O O In O O O In In O O O In O O In O In In O In O O In O O O In In O O O In O O In O In In O In O O In O O O In In O O O In Au Nb Au Au Nb Au Au Nb Au Au Nb Au Au Nb Au Au Nb Au Au Nb Au Au Nb Au Au Nb Au Au Nb Au Au Nb Au Au Nb Au Au Nb Au Au Nb Au Au Nb Au Au Nb Au Au Nb Au Au Nb Au", "substrate_atoms": 120, "positions_from_the_learned_potential_A": [[5.24, 4.04, 7.15], [7.97, 2.08, 7.21], [1.26, 2.32, 7.44], [2.67, 6.65, 7.38], [1.46, 8.29, 7.56], [-1.46, 4.17, 7.57], [3.27, 1.74, 7.38], [4.65, 6.02, 7.74], [-2.01, 6.25, 7.68], [0.71, 4.32, 7.66], [4.57, 2.97, 8.89], [0.42, 7.23, 9.07], [0.98, 1.2, 9.17], [5.42, 0.96, 9.13], [7.53, 1.32, 9.22], [1.67, 5.47, 9.15], [4.9, 7.5, 9.37], [6.7, 3.36, 9.45], [3.73, 4.88, 9.38], [-1.68, 7.34, 9.47], [0.86, 4.14, 10.67], [3.62, 2.29, 10.73], [4.19, 0.14, 10.81], [6.53, 5.86, 10.97], [1.47, 2.06, 11.07], [4.38, 6.21, 11.03], [2.23, 6.55, 11.07], [-1.25, 4.0, 11.28], [8.11, 1.84, 11.3], [-0.83, 8.26, 11.35], [1.66, 5.04, 12.57], [5.01, 7.53, 12.65], [5.01, 0.75, 12.65], [3.89, 4.94, 12.71], [4.2, 2.83, 12.81], [-1.66, 6.97, 12.81], [6.29, 3.24, 12.91], [1.97, 2.9, 12.97], [-0.43, 5.16, 12.98], [7.13, 1.17, 13.05], [-0.69, 8.17, 14.28], [1.97, 6.18, 14.35], [4.2, 6.35, 14.37], [-0.43, 2.22, 14.54], [-1.47, 4.14, 14.61], [4.4, 0.0, 14.61], [6.29, 6.06, 14.67], [1.66, 1.93, 14.85], [3.89, 2.11, 14.87], [6.55, 0.11, 14.93], [-1.27, 7.11, 16.16], [6.29, 3.13, 16.24], [3.89, 5.39, 16.24], [-0.43, 5.05, 16.3], [1.66, 5.46, 16.4], [7.52, 1.31, 16.4], [1.97, 3.35, 16.5], [0.85, 7.53, 16.56], [0.85, 0.76, 16.57], [4.2, 3.25, 16.64], [3.78, 8.29, 17.87], [-2.24, 6.44, 17.94], [7.13, 4.28, 17.96], [3.62, 1.74, 18.13], [4.4, 6.22, 18.2], [1.47, 2.07, 18.2], [-0.69, 2.41, 18.26], [1.66, 8.15, 18.44], [2.24, 5.99, 18.46], [5.01, 4.15, 18.52], [7.52, 0.9, 19.75], [2.08, 3.39, 19.83], [-0.85, 4.9, 19.83], [0.96, 0.79, 19.89], [-1.66, 6.97, 19.99], [4.2, 2.83, 19.99], [0.43, 7.38, 20.09], [4.9, 7.04, 20.15], [5.43, 1.02, 20.15], [1.27, 5.32, 20.23], [5.17, 4.03, 21.46], [7.83, 2.04, 21.53], [1.27, 2.21, 21.54], [2.5, 6.37, 21.72], [4.4, 0.0, 21.79], [-1.47, 4.14, 21.79], [3.36, 1.92, 21.85], [4.59, 6.08, 22.03], [-1.97, 6.25, 22.05], [0.69, 4.26, 22.11], [4.59, 2.97, 23.33], [0.41, 7.28, 23.43], [0.96, 1.23, 23.4], [5.42, 0.93, 23.49], [7.52, 1.29, 23.52], [1.63, 5.48, 23.55], [4.94, 7.45, 23.74], [6.73, 3.39, 23.71], [3.74, 4.87, 23.77], [-1.67, 7.38, 23.82], [0.78, 4.26, 25.2], [3.54, 2.29, 25.18], [4.13, 0.23, 25.08], [6.57, 5.83, 25.53], [1.45, 2.11, 25.32], [4.41, 6.14, 25.34], [2.31, 6.77, 25.32], [7.4, 3.85, 25.63], [-0.58, 1.7, 25.56], [2.06, 0.01, 25.68], [1.49, 5.5, 26.84], [4.41, 7.28, 27.23], [4.18, 0.68, 27.76], [3.65, 4.93, 26.98], [4.06, 2.84, 27.29], [-1.27, 6.93, 27.23], [5.93, 2.55, 26.45], [1.81, 2.6, 27.51], [-0.59, 3.76, 27.76], [7.26, 1.19, 27.36], [3.39, 7.47, 40.85], [4.1, 4.36, 40.29], [1.15, 4.32, 40.29], [2.4, 6.1, 38.69], [3.19, 3.09, 38.33], [5.0, 5.64, 37.96], [1.42, 4.72, 36.48], [3.17, 7.21, 36.12], [3.99, 4.22, 35.76], [0.45, 3.36, 34.3], [2.28, 5.85, 33.91], [2.98, 2.83, 33.49], [4.46, 4.76, 32.14], [1.22, 4.43, 31.84], [3.37, 7.11, 31.14], [3.2, 3.49, 30.04], [4.31, 0.26, 29.56], [1.65, 5.73, 29.45], [-1.5, 4.71, 40.85], [8.01, 1.6, 40.29], [5.06, 1.55, 40.29], [6.3, 3.34, 38.69], [7.1, 0.32, 38.33], [0.11, 2.87, 37.96], [5.33, 1.96, 36.48], [7.08, 4.44, 36.12], [7.9, 1.46, 35.76], [4.36, 0.59, 34.3], [6.13, 3.07, 33.95], [6.91, 0.1, 33.52], [-0.27, 1.82, 32.12], [5.05, 1.83, 31.79], [7.15, 4.08, 31.53], [6.9, 1.32, 29.93], [4.29, 6.07, 28.69], [5.76, 3.91, 29.26], [2.41, 1.95, 40.85], [0.19, 7.12, 40.29], [6.04, 7.08, 40.29], [1.42, 0.57, 38.69], [-0.72, 5.85, 38.33], [4.02, 0.11, 37.96], [-2.49, 7.48, 36.48], [2.2, 1.68, 36.12], [0.09, 6.98, 35.76], [5.34, 6.12, 34.3], [1.33, 0.3, 33.93], [-0.87, 5.64, 33.6], [0.64, 7.26, 32.02], [6.18, 7.27, 31.87], [2.24, 1.21, 31.17], [-1.08, 6.12, 29.82], [0.59, 2.97, 28.9], [0.47, 0.14, 29.25]], "relaxed_positions_A": [[5.24, 4.04, 7.15], [7.97, 2.08, 7.21], [1.26, 2.32, 7.44], [2.67, 6.65, 7.38], [1.46, 8.29, 7.56], [-1.46, 4.17, 7.57], [3.27, 1.74, 7.38], [4.65, 6.02, 7.74], [-2.01, 6.25, 7.68], [0.71, 4.32, 7.66], [4.57, 2.97, 8.89], [0.42, 7.23, 9.07], [0.98, 1.2, 9.17], [5.42, 0.96, 9.13], [7.53, 1.32, 9.22], [1.67, 5.47, 9.15], [4.9, 7.5, 9.37], [6.7, 3.36, 9.45], [3.73, 4.88, 9.38], [-1.68, 7.34, 9.47], [0.86, 4.14, 10.67], [3.62, 2.29, 10.73], [4.19, 0.14, 10.81], [6.53, 5.86, 10.97], [1.47, 2.06, 11.07], [4.38, 6.21, 11.03], [2.23, 6.55, 11.07], [-1.25, 4.0, 11.28], [8.11, 1.84, 11.3], [-0.83, 8.26, 11.35], [1.66, 5.04, 12.57], [5.01, 7.53, 12.65], [5.01, 0.75, 12.65], [3.89, 4.94, 12.71], [4.2, 2.83, 12.81], [-1.66, 6.97, 12.81], [6.29, 3.24, 12.91], [1.97, 2.9, 12.97], [-0.43, 5.16, 12.98], [7.13, 1.17, 13.05], [-0.69, 8.17, 14.28], [1.97, 6.18, 14.35], [4.2, 6.35, 14.37], [-0.43, 2.22, 14.54], [-1.47, 4.14, 14.61], [4.4, 0.0, 14.61], [6.29, 6.06, 14.67], [1.66, 1.93, 14.85], [3.89, 2.11, 14.87], [6.55, 0.11, 14.93], [-1.27, 7.11, 16.16], [6.29, 3.13, 16.24], [3.89, 5.39, 16.24], [-0.43, 5.05, 16.3], [1.66, 5.46, 16.4], [7.52, 1.31, 16.4], [1.97, 3.35, 16.5], [0.85, 7.53, 16.56], [0.85, 0.76, 16.57], [4.2, 3.25, 16.64], [3.78, 8.29, 17.87], [-2.24, 6.44, 17.94], [7.13, 4.28, 17.96], [3.62, 1.74, 18.13], [4.4, 6.22, 18.2], [1.47, 2.07, 18.2], [-0.69, 2.41, 18.26], [1.66, 8.15, 18.44], [2.24, 5.99, 18.46], [5.01, 4.15, 18.52], [7.52, 0.9, 19.75], [2.08, 3.39, 19.83], [-0.85, 4.9, 19.83], [0.96, 0.79, 19.89], [-1.66, 6.97, 19.99], [4.2, 2.83, 19.99], [0.43, 7.38, 20.09], [4.9, 7.04, 20.15], [5.43, 1.02, 20.15], [1.27, 5.32, 20.23], [5.17, 4.03, 21.46], [7.83, 2.04, 21.53], [1.27, 2.21, 21.54], [2.5, 6.37, 21.72], [4.4, 0.0, 21.79], [-1.47, 4.14, 21.79], [3.36, 1.92, 21.85], [4.59, 6.08, 22.03], [-1.97, 6.25, 22.05], [0.69, 4.26, 22.11], [4.58, 2.97, 23.36], [0.38, 7.32, 23.39], [0.95, 1.27, 23.42], [5.4, 0.95, 23.51], [7.51, 1.32, 23.57], [1.6, 5.49, 23.56], [4.92, 7.49, 23.66], [6.72, 3.4, 23.7], [3.73, 4.87, 23.72], [-1.68, 7.42, 23.82], [0.81, 4.24, 25.21], [3.54, 2.32, 25.2], [4.12, 0.24, 25.14], [6.55, 5.89, 25.43], [1.43, 2.1, 25.39], [4.38, 6.18, 25.27], [2.23, 6.73, 25.26], [7.44, 3.95, 25.6], [-0.65, 1.82, 25.6], [2.03, 0.02, 25.69], [1.44, 5.54, 26.87], [4.32, 7.63, 26.86], [4.4, 0.63, 27.58], [3.67, 5.11, 26.99], [4.02, 3.0, 27.32], [-1.22, 6.81, 27.19], [5.92, 2.89, 26.56], [1.88, 2.55, 27.56], [-0.54, 3.58, 27.93], [7.1, 1.44, 27.41], [3.63, 7.26, 40.86], [4.34, 4.15, 40.3], [1.4, 4.11, 40.3], [2.64, 5.89, 38.7], [3.44, 2.88, 38.34], [5.24, 5.43, 37.97], [1.66, 4.51, 36.49], [3.42, 7.0, 36.13], [4.24, 4.01, 35.77], [0.7, 3.15, 34.31], [2.51, 5.68, 33.96], [3.25, 2.62, 33.52], [4.67, 4.55, 32.18], [1.53, 4.3, 31.86], [3.42, 6.89, 31.33], [3.78, 3.17, 30.0], [4.62, -0.01, 29.31], [1.97, 5.38, 29.48], [-1.25, 4.5, 40.86], [8.25, 1.39, 40.3], [5.3, 1.35, 40.3], [6.55, 3.13, 38.7], [7.34, 0.12, 38.34], [0.36, 2.67, 37.97], [5.57, 1.75, 36.49], [7.33, 4.23, 36.13], [8.15, 1.25, 35.77], [4.6, 0.39, 34.31], [6.41, 2.92, 33.99], [7.18, -0.08, 33.56], [-0.09, 1.69, 32.13], [5.35, 1.6, 31.81], [7.29, 3.81, 31.34], [7.22, 0.97, 29.97], [4.1, 6.72, 28.48], [5.79, 4.93, 29.38], [2.66, 1.74, 40.86], [0.44, 6.92, 40.3], [6.28, 6.87, 40.3], [1.66, 0.37, 38.7], [-0.47, 5.64, 38.34], [4.27, -0.1, 37.97], [-2.24, 7.28, 36.49], [2.44, 1.47, 36.13], [0.33, 6.78, 35.77], [5.58, 5.91, 34.31], [1.55, 0.16, 33.98], [-0.65, 5.39, 33.53], [0.78, 7.24, 32.13], [6.48, 7.21, 31.96], [2.43, 1.18, 31.19], [-0.6, 6.12, 30.01], [0.7, 2.86, 29.02], [0.8, -0.02, 29.25]], "largest_force_eV_per_A": 0.059}, "notes_on_the_results": {"warnings": ["The Fermi level has reached r²SCAN's own conduction band, whose carriers hold it back, so the barriers are less sure. The edges are read just behind the relaxed atoms.", "A negative barrier's size isn't reliable, since the edges were corrected after the charge had settled, and the k-mesh misses the band's extremum. It means that there is little or no barrier, and that the other is about the gap.", "The joined cell has rearranged, moving an atom of O in In₂O₃ by 1.7 Å and an atom of Au in NbAu₂ by 2.2 Å, and another search could end elsewhere.", "The crystals have begun to react or mix, and the values include that. These atoms have lost at least half of their shortest bonds to their own crystal, and are bonded to the other: 1 In of In₂O₃ (from O to Au)."]}, "run_times": ["structure search with the learned potential PET-MAD and D3 (174 atoms): 446 s on 16 vCPUs (AMD EPYC).", "r²SCAN+rVV10 potentials and edges of a bulk crystal in our DFT code (40 atoms): 42 s on 16 vCPUs (Intel Xeon).", "HSE06 band edges of a bulk crystal in our DFT code (40 atoms): 15 s on 60 vCPUs (AMD EPYC).", "r²SCAN+rVV10 relaxation of a slab in our DFT code, 5 runs (54 to 174 atoms): 67 to 1,278 s each on 16 vCPUs (Intel Xeon).", "r²SCAN+rVV10 single point of a slab in our DFT code, 2 runs (174 atoms): 280 to 344 s each on 60 vCPUs (AMD EPYC).", "r²SCAN+rVV10 single point of a slab in our DFT code, 3 runs (54 to 120 atoms): 75 to 191 s each on 16 vCPUs (Intel Xeon)."]}